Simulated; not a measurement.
{"series": "C at the Σ5 (310)[001] symmetric tilt boundary of fcc metals", "what_changes": "the host", "about": "These values are gathered from the members' own records, and the series may have further members that aren't given here. A pair of members is compared in the methods that have both. The methods disagree on it if two put it in opposite orders, each by more than any stated margin, and it's otherwise too close to tell if one is within that margin. Signs are counted likewise. A percentage is null where the mean size is within the margin. Agreement between methods doesn't show that they're right.", "quantities": [{"quantity": "segregation energy, in eV: the guest's lowest form at the boundary less its lowest in the bulk, so negative where it's bound", "methods_and_checks": ["r²SCAN relaxations, from a learned potential's search, with the other methods as single points on those structures, scaled to their own lattices. They're at 0 K, with one guest in a small periodic cell. In our tests on 14 cases in metals, twice the area moved the lowest segregation energy by 0.04 eV on average (6% of the mean size, and at most 0.20 eV), and the change in the work of separation by 0.05 eV on average (5% of the mean size, and at most 0.39 eV). Harder searches on other potentials found a form over 0.05 eV lower, in the bulk or at the boundary, in none of 40 random cases, and on the faces in 1 of 40. This sort missed its lab check, of segregation energies in metals. Differences between guests' enthalpies in one metal were off by 0.43 eV, or 139% of their measured size. The median of three of our higher-energy boundaries stood for a polycrystal. Ours is the lowest site's energy at 0 K, while a measurement is made hot, and averages over many sites."], "members": [{"member": "Cu", "r²SCAN": -0.96, "PBEsol": -0.95, "RPBE": -0.72}, {"member": "Rh", "r²SCAN": -0.87, "PBEsol": -0.82, "RPBE": -0.71}, {"member": "Ir", "r²SCAN": -1.92, "PBEsol": -1.85, "RPBE": -1.7}, {"member": "Au", "r²SCAN": -0.88, "PBEsol": -1.01, "RPBE": -0.76}], "agreement": {"margin": 0.05, "all methods": {"on_each_member's_sign": {"agree": 4, "disagree": 0}, "on_each_pair's_order": {"agree": 3, "disagree": 1, "too_close_to_tell": 2}}, "PBEsol against r²SCAN": {"on_each_member's_sign": {"agree": 4, "disagree": 0}, "on_each_pair's_order": {"agree": 4, "disagree": 1, "too_close_to_tell": 1}, "mean_difference": 0.0, "mean_absolute_difference_as_percent_of_the_mean_size": 5.6, "mean_absolute_difference_in_changes_between_members_as_percent_of_their_mean_size": 19.8}, "RPBE against r²SCAN": {"on_each_member's_sign": {"agree": 4, "disagree": 0}, "on_each_pair's_order": {"agree": 3, "disagree": 0, "too_close_to_tell": 3}, "mean_difference": 0.185, "mean_absolute_difference_as_percent_of_the_mean_size": 16.0, "mean_absolute_difference_in_changes_between_members_as_percent_of_their_mean_size": 13.0}}}, {"quantity": "change in the ideal work of separation, in eV for each guest, when the boundary is parted into two free faces, with the guest in its lowest form on or just under either face", "methods_and_checks": ["r²SCAN relaxations, from a learned potential's search, with the other methods as single points on those structures, scaled to their own lattices. They're at 0 K, with one guest in a small periodic cell. In our tests on 14 cases in metals, twice the area moved the lowest segregation energy by 0.04 eV on average (6% of the mean size, and at most 0.20 eV), and the change in the work of separation by 0.05 eV on average (5% of the mean size, and at most 0.39 eV). Harder searches on other potentials found a form over 0.05 eV lower, in the bulk or at the boundary, in none of 40 random cases, and on the faces in 1 of 40. This sort passed its lab check, of the sign of a guest's effect on cohesion in metals. Most of those measurements are loose, and the size of the change is unchecked."], "members": [{"member": "Cu", "r²SCAN": 0.02, "PBEsol": 0.02, "RPBE": -0.02}, {"member": "Rh", "r²SCAN": -0.54, "PBEsol": -0.59, "RPBE": -0.52}, {"member": "Ir", "r²SCAN": -0.98, "PBEsol": -0.91, "RPBE": -0.92}, {"member": "Au", "note": "A form that counts on the faces moves three or more of the host's atoms by over 0.6 Å in this narrow cell, so its energy may depend on the coverage. ", "r²SCAN": -0.46, "PBEsol": -0.51, "RPBE": -0.31}], "agreement": {"margin": 0.05, "all methods": {"on_each_member's_sign": {"agree": 3, "disagree": 0, "too_close_to_tell": 1}, "on_each_pair's_order": {"agree": 6, "disagree": 0}}, "PBEsol against r²SCAN": {"on_each_member's_sign": {"agree": 3, "disagree": 0, "too_close_to_tell": 1}, "on_each_pair's_order": {"agree": 6, "disagree": 0}, "mean_difference": -0.0075, "mean_absolute_difference_as_percent_of_the_mean_size": 8.5, "mean_absolute_difference_in_changes_between_members_as_percent_of_their_mean_size": 13.3}, "RPBE against r²SCAN": {"on_each_member's_sign": {"agree": 3, "disagree": 0, "too_close_to_tell": 1}, "on_each_pair's_order": {"agree": 6, "disagree": 0}, "mean_difference": 0.0475, "mean_absolute_difference_as_percent_of_the_mean_size": 13.5, "mean_absolute_difference_in_changes_between_members_as_percent_of_their_mean_size": 19.8}}}]}